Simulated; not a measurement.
{"property": "nucleation of a metal on a surface: a small cluster, flat against heaped", "metal": "Zn", "atoms": 3, "substrate": "Ti(0001)", "series": ["Zn clusters on Ti(0001), by the number of atoms", "Clusters of 3 atoms on Ti(0001), by the metal", "Clusters of 3 Zn atoms, by the substrate"], "slab": "The slab was cut from the bulk crystal, and its lowest 32 atoms are held. Its cell has 64 atoms.", "method": "Plane-wave PAW DFT, with a dipole correction, a 3×3 k-mesh and 0.15 eV of Gaussian smearing, from which the energies are extrapolated to none. PBEsol (cutoff 420 eV) chose the structures. r²SCAN+rVV10 (450 eV) and RPBE (420 eV) relaxed those again wherever they give a value, with no wider search. Each of these has its own lattice constant, with r²SCAN+rVV10's c/a. In the DFT code each final energy had a search for lower electronic states with collinear spins, which doesn't try every magnetic order. There is no spin–orbit, zero-point or thermal term, and no vibrations were calculated. The free atom is in each method's lowest state, which needn't be the real atom's.", "search": "The learned potentials PET-MAD-S v1.6.0 and PET-OMat-S v1.0.0 (with D3) relaxed 200 random, grown and altered starts, and any that split or came within 4.3 Å of its periodic image was dropped. PBEsol at 420 eV on a 2×2 k-mesh shifted off Γ began to relax 14 of their low structures, and went on with 7, of which 4 had the full settings. A potential also chose some of the relaxations' steps, but every structure here ends on DFT's own forces (at most 0.06 eV/Å, or 0.08 in the other relaxed methods).", "definitions": "A cluster is heaped if an atom sits on top of others, or stands over 1.2 Å above one and clearly further from the slab, so an upright one counts. Any other is called flat, and can be tilted, puckered or even three-dimensional. Either may be a saddle. One under which a bond of the slab has parted counts apart, as reacted. Reactions, alloying and defects weren't searched for. But for their difference, the energies are of the lower of flat and heaped, and a positive binding is a gain.", "known_errors": "This method missed our own marks against measurements. In r²SCAN+rVV10, dimers' binding on metals had a median error of 47% (0.09 eV; always guessing the measured median gives 34%), too strong in 6 of 14, with the right sign in 10 of 11 changes over 0.1 eV. Lone atoms' binding, nearly all on metals, had a median error of 26% (0.53 eV; always guessing the measured median gives 15%), too strong in 21 of 26, with the right sign in 48 of 62 changes over 0.1 eV. Whether the flat cluster of six is the lower gave the observed wetting in 50 of 59 pairs, and wrongly said 'wets' in 9 and 'does not wet' in 0, while guessing that metals alone are wetted gets 50. No nitride, silica or passivated face was among these. A search of twice the effort from another seed, on 25 random pairs of this sort, ended over 0.1 eV lower for 8 of 129 structures and as much higher for 1 (by at most 1.2 eV, or 11% of that one's binding against free atoms). It found 6 forms that the first hadn't, and missed 3. With a denser mesh (and a metal one layer thicker) or a wider sheet, the binding per atom of 12 clusters of four against free atoms moved by at most 0.09 eV (2%). Heaped less flat moved by at most 0.11 eV (10% of its mean size), but for one case whose new search missed the lowest heap, by 2.0 eV.", "doubts": ["Some of these results are doubtful; see the notes after them."], "energies_eV": {"heaped less flat, for the whole cluster (positive if flat is lower)": {"PBEsol": 1.27, "r²SCAN+rVV10": 1.17, "RPBE": 0.99}, "binding per atom, against lone adatoms": {"PBEsol": 0.06, "r²SCAN+rVV10": 0.16, "RPBE": 0.05}, "binding of the last atom, against a lone adatom": {"PBEsol": 0.12, "r²SCAN+rVV10": 0.29, "RPBE": 0.09}, "energy per atom over the bulk metal": {"PBEsol": -0.35, "r²SCAN+rVV10": -0.18, "RPBE": -0.49}, "binding per atom, against free atoms": {"PBEsol": 1.93, "r²SCAN+rVV10": 1.87, "RPBE": 1.23}}, "agreement_on_the_sign": {"heaped less flat, for the whole cluster (positive if flat is lower)": "all 3 methods agree", "binding per atom, against lone adatoms": "all 3 methods agree"}, "structures_in_PBEsol": {"surface_cell_ang": [[11.6, 0.0], [5.8, 10.05]], "flat": {"shape": "a line", "raised_atoms": 0, "distances_between_neighbours_ang": [2.72, 2.72], "each_atom's_nearest_in_the_slab_ang": ["Ti 2.51, Ti 2.71, Ti 2.75", "Ti 2.59, Ti 2.59", "Ti 2.51, Ti 2.71, Ti 2.75"], "heights_over_the_clean_slab's_highest_atom_but_H_ang": [2.01, 1.98, 2.01], "largest_move_of_a_slab_atom_but_H_ang": 0.17, "atoms'_Hirshfeld_moments_muB": [0.0, 0.0, 0.0], "moment_of_the_cell_muB": 14.7, "work_function_eV": 4.14, "binding_within_the_cluster_lifted_off_and_frozen_eV": 0.29, "binding_of_that_frozen_cluster_to_the_slab_eV": 5.5, "distance_to_its_periodic_image_ang": 6.3, "atoms_from_its_middle_ang": ["Zn 1.17 -2.39 0.01", "Zn 0.33 0.19 -0.02", "Zn -1.50 2.20 0.01"], "nearest_slab_atoms_ang": ["Ti 1.13 -1.08 -2.13", "Ti -0.38 1.53 -2.13", "Ti 2.53 -3.58 -2.01", "Ti -1.84 3.98 -2.01", "Ti -3.24 1.50 -2.00", "Ti -0.32 -3.55 -1.99", "Ti -1.74 -1.00 -1.85", "Ti 2.51 1.45 -1.91"]}, "heaped": {"shape": "planar", "raised_atoms": 1, "distances_between_neighbours_ang": [2.52, 2.52, 2.88], "each_atom's_nearest_in_the_slab_ang": ["Ti 2.61, Ti 2.65, Ti 2.76", "Ti 4.29", "Ti 2.61, Ti 2.65, Ti 2.76"], "heights_over_the_clean_slab's_highest_atom_but_H_ang": [2.01, 4.05, 2.01], "largest_move_of_a_slab_atom_but_H_ang": 0.13, "atoms'_Hirshfeld_moments_muB": [0.0, 0.0, 0.0], "moment_of_the_cell_muB": 14.6, "work_function_eV": 4.07, "binding_within_the_cluster_lifted_off_and_frozen_eV": 0.49, "binding_of_that_frozen_cluster_to_the_slab_eV": 4.04, "distance_to_its_periodic_image_ang": 8.7, "atoms_from_its_middle_ang": ["Zn 0.62 1.31 -0.68", "Zn 0.21 -0.12 1.36", "Zn -0.82 -1.19 -0.68"], "nearest_slab_atoms_ang": ["Ti 0.85 2.89 -2.75", "Ti -2.07 -2.19 -2.75", "Ti -0.62 0.36 -2.82", "Ti 0.81 -2.16 -2.68", "Ti 2.27 0.38 -2.68"]}}, "lone_adatom": {"binding_against_the_free_atom_eV": {"PBEsol": 1.87, "r²SCAN+rVV10": 1.71, "RPBE": 1.19}, "in_PBEsol": {"each_atom's_nearest_in_the_slab_ang": ["Ti 2.63, Ti 2.65, Ti 2.65"], "heights_over_the_clean_slab's_highest_atom_but_H_ang": [1.95], "largest_move_of_a_slab_atom_but_H_ang": 0.1, "atoms'_Hirshfeld_moments_muB": [0.0], "moment_of_the_cell_muB": 15.3, "work_function_eV": 4.34}}, "free_atom's_unpaired_electrons": {"PBEsol": 0.0, "r²SCAN+rVV10": 0.0, "RPBE": 0.0}, "bulk_metal_cohesive_energy_eV": {"PBEsol": 1.58, "r²SCAN+rVV10": 1.69, "RPBE": 0.74}, "clean_slab_in_PBEsol": {"work_function_eV": 4.47}, "other_runs": "Those of the lone adatom, the clean slab and the other references are in this pair's record of two atoms, and each smaller cluster's in its own.", "notes_on_the_results": {"doubts": ["The program questioned the state or energy of the lone adatom in PBEsol (unconfirmed_state), the flat cluster of 2 in PBEsol (unconfirmed_state), the heaped cluster of 2 in PBEsol (unconfirmed_state), the flat cluster in PBEsol (unconfirmed_state), the heaped cluster in PBEsol (unconfirmed_state) and the clean slab in PBEsol (unconfirmed_state).", "The clean slab is magnetic in PBEsol, r²SCAN+rVV10 and RPBE, which may be an artefact, and the energies there include whatever of that magnetism the metal quenches."]}, "run_times": ["search for a cluster's structures on the learned potential PET-MAD-S v1.6.0 (67 atoms): 328 s on 8 vCPUs (AMD EPYC).", "search for a cluster's structures on the learned potential PET-OMat-S v1.0.0 (67 atoms): 155 s on 8 vCPUs (AMD EPYC).", "PBEsol points of a first look at a cluster (first steps chosen on PET-MAD-S v1.6.0, corrected to them), in the DFT code, 8 runs (67 atoms): 21 to 42 s each on one H100.", "PBEsol points of a first look at a cluster (first steps chosen on PET-OMat-S v1.0.0, corrected to them), in the DFT code, 6 runs (67 atoms): 19 to 55 s each on one H100.", "PBEsol points that relax a cluster (first steps chosen on PET-MAD-S v1.6.0, corrected to them), in the DFT code, 2 runs (67 atoms): 18 to 20 s each on one H100.", "PBEsol points that relax a cluster, with the search for lower states (first steps chosen on PET-OMat-S v1.0.0, corrected to them), in the DFT code, 2 runs (67 atoms): 67 to 69 s each on one H100.", "PBEsol points that relax a cluster, with the search for lower states (first steps chosen on PET-MAD-S v1.6.0, corrected to them), in the DFT code, 2 runs (67 atoms): 82 to 109 s each on one H100.", "r²SCAN+rVV10 points that relax a cluster, with the search for lower states (first steps chosen on PET-OMat-S v1.0.0, corrected to them), in the DFT code, 2 runs (67 atoms): 41 to 61 s each on one H100.", "RPBE points that relax a cluster, with the search for lower states (first steps chosen on PET-OMat-S v1.0.0, corrected to them), in the DFT code, 2 runs (67 atoms): 29 to 31 s each on one H100.", "PBEsol single points of a cluster lifted off its slab, with the search for lower states, in the DFT code, 2 runs (3 atoms): 8 s each on one H100."]}